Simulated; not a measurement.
{"material": "Imma Zn₂SnO₄(001) [spinel (100)] on Pnnm RuSb₂(010)", "family": "junctions of semiconductors and insulators", "design": {"substrate": "RuSb2", "film": "Zn2SnO4", "fit": 1}, "method": "One abrupt interface between two stoichiometric slabs in vacuum, at 0 K, with the film strained to the substrate. Indices are on the axes of each space group's standard setting. Each crystal was relaxed beforehand in r²SCAN+rVV10 in VASP. The learned potential PET-MAD ranked its faces and endings, and with D3 chose the arrangement, and but for magnetic metals and some other magnets set the film's thinning and inner displacements and each slab's far face, which DFT holds as they are. r²SCAN+rVV10 in our DFT code (PAW, 480 eV, dipole correction) relaxed up to 6 Å on each side of the interface, and the same atoms of each slab alone, for up to three pairs of endings. The values are those of the pair with the highest work of separation less the cost of its two cuts, which is the potential's less what the bare slabs gain in DFT. Band edges are those of the unstrained bulk crystals in HSE06, plus any spin–orbit shift from r²SCAN in VASP, lined up by the atoms' potentials in each slab's middle, and followed to the interface along any field there.", "check_against_measurements": {"summary": "The valence offsets were compared with published measurements on 103 pairs, whatever face was measured, and the conduction offsets on 40, many of them derived from measured gaps. They were 0.91 and 0.93 eV off (root mean square). Half of the valence offsets were within 0.38 eV, but 19 missed by over 1 eV, and the worst by 3.9 eV. Sorted afterwards, those with a face that is said to be made neutral by a partly filled plane, or with a warning of a field, did no better than predicting no change, and those with a gap of over 6 eV were about 1.2 eV off. The work and the dipole are unchecked. About a fifth of the library was added after this comparison: most of its magnets, ordered alloys and semimetals, every crystal of over 24 atoms, and those with Pr, Nd or a noble gas.", "properties": {"valence offset": {"bar": "missed, with a mean error in a change of 0.92 eV, against a bar of 0.35 and 1.76 for predicting no change", "least_change_taken_as_resolved": "0.95 eV"}, "conduction offset": {"bar": "missed, with a mean error in a change of 0.70 eV, against a bar of 0.35 and 1.42 for predicting no change", "least_change_taken_as_resolved": "0.95 eV"}}}, "known_limit": "Our DFT code often warns that a k-mesh, which is shifted off Γ, lacks the crystal's symmetry. For 107 bulk crystals with that warning, the HSE06 gaps were within 0.1 eV of VASP's. Its effect on the slabs is untested.", "warnings": ["Zn₂SnO₄ is a small ordered cell, which stands for a crystal whose mixed atoms are usually disordered. Its gap and band edges may differ from a random one's by a few tenths of an eV.", "Nothing tests how far the two crystals would react in time, or whether this interface could be grown. Other faces, endings or oxygen contents can give very different values."], "substrate": {"formula": "RuSb2", "space_group": "Pnnm", "lattice_lengths_A": [5.96, 6.696, 3.201], "face": "(010)", "cells_in_the_ending": 1, "outer_planes_before_relaxing": "Sb, Ru at 0.9 Å, Sb at 1.9 Å", "on_the_relaxed_bare_face": "each element's outermost atom lies at a depth of 0.0 Å for Sb and 1.2 Å for Ru", "hse06_gap_eV": 0.52, "r2scan_rvv10_gap_without_spin_orbit_coupling_eV": 0.17, "spin_orbit_coupling_included": true, "bare_ionisation_energy_eV": 5.35, "bare_electron_affinity_eV": 4.83}, "film": {"formula": "Zn2SnO4", "space_group": "Imma", "lattice_lengths_A": [5.984, 6.236, 8.66], "face": "(001)", "cells_in_the_ending": 1, "outer_planes_before_relaxing": "Sn₂O₄, Zn at 1.2 Å, Zn₂O₄ at 2.2 Å", "on_the_relaxed_bare_face": "each element's outermost atom lies at a depth of 0.0 Å for O, 0.2 Å for Sn and 1.2 Å for Zn", "note": "The lattice lengths are the unstrained crystal's, and the bare levels the strained film's.", "hse06_gap_eV": 2.82, "r2scan_rvv10_gap_without_spin_orbit_coupling_eV": 1.53, "spin_orbit_coupling_included": true, "bare_ionisation_energy_eV": 6.72, "bare_electron_affinity_eV": 3.91}, "fit": "1 cell of Zn₂SnO₄(001) on 2 of RuSb₂(010), with [100] along [100], in 38.2 Å² and 126 atoms; the film is strained by +2.7% and −0.4% in the plane and −1.3% along its normal", "values": {"valence_offset_eV": -1.23, "conduction_offset_eV": 1.07, "work_of_separation_J_per_m2": 1.28, "shortest_distance_across_A": 1.99, "interface_dipole_eV": 0.14, "alignment": "straddling (type I), with the lower conduction edge in RuSb₂ and the higher valence edge in RuSb₂"}, "standard_errors": {"work_of_separation_J_per_m2": 0.16, "valence_offset_eV": 0.64, "conduction_offset_eV": 0.64, "interface_dipole_eV": 0.8, "shortest_distance_across_A": 0.05}, "definitions": {"valence_offset_eV": "The film's valence edge less the substrate's.", "conduction_offset_eV": "The film's conduction edge less the substrate's.", "work_of_separation_J_per_m2": "The energy to part the interface into two relaxed slabs, with the film still strained.", "shortest_distance_across_A": "The shortest distance between an atom of the substrate and one of the film.", "interface_dipole_eV": "How far joining raises the film's levels against the substrate's, from where a common vacuum level puts them.", "standard_errors": "Rough allowances for tied endings, a field in a slab, charge in r²SCAN's bands or a semimetal's gap on the k-mesh. They aren't statistical, and leave out the method's own error."}, "search": ["the learned potential PET-MAD, with D3's dispersion, relaxed 32 placings of 2 pairs of endings, and has a work of separation of 1.28 J/m² for this one", "RuSb₂ ends, before relaxing and in one cell of its face, in Sb, Ru at 0.9 Å, Sb at 1.9 Å", "Zn₂SnO₄ ends, before relaxing and in one cell of its face, in Sn₂O₄, Zn at 1.2 Å, Zn₂O₄ at 2.2 Å", "Zn₂SnO₄'s indices are on its ordered cell's axes, and its (001) is the (100) face of its parent spinel"], "other_endings": ["in the same DFT with Zn₂SnO₄ ending in Zn, Zn₂O₄ at 0.9 Å, Zn at 1.9 Å, which ranks 0.31 J/m² behind: valence offset −2.50 eV, conduction offset −0.21 eV, dipole −1.47 eV and work of separation 0.97 J/m², with a bare ionisation energy of 6.39 eV for Zn₂SnO₄ and O–Sb nearest across (its joined cell's furthest atom, of Zn, moved 0.20 Å; less sure, for a field in a slab, charge in r²SCAN's own bands and a rearranged bare slab)", "another pair of endings ties with the first, in this ranking or in the potential's alone, so its values could have come first"], "bonding": "shortest distance across 1.99 Å (O–Sb, the film's atom first); contacts within 1.17 times their covalent radii and 0.7 Å of both atoms' shortest: O–Sb 5.2 per nm² at 1.99–2.01 Å, Sn–Ru 5.2 per nm² at 2.68 Å", "structure": {"cell_A": [[0.0, 5.96, 0.0], [-6.402, 0.0, 0.0], [0.0, 0.0, 61.44]], "symbols": "Sb Ru Sb Sb Ru Sb Sb Ru Sb Sb Ru Sb Sb Ru Sb Sb Ru Sb Sb Ru Sb Sb Ru Sb Sb Ru Sb Sb Ru Sb Sb Ru Sb Sb Ru Sb Sb Ru Sb Sb Ru Sb Zn O O Zn Zn O O Zn O O Sn Sn O O Zn O O Zn Zn O O Zn O O Sn Sn O O Zn O O Zn Zn O O Zn O O Sn Sn O O Zn O O Zn Zn O O Zn O O Sn Sn O O Zn O O Zn Zn O O Zn O O Sn Sn O O Zn O O Zn Zn O O Zn O O Sn Sn O O", "substrate_atoms": 42, "positions_from_the_learned_potential_A": [[-1.6, 4.1, 6.9], [-3.2, 5.88, 8.04], [-1.6, 1.88, 8.81], [-3.2, 4.86, 10.34], [-1.6, 2.97, 11.25], [-3.2, 1.08, 12.21], [-1.6, 4.06, 13.66], [-3.2, 0.0, 14.61], [-1.6, 1.9, 15.55], [-3.2, 4.87, 17.01], [-1.6, 2.98, 17.95], [-3.2, 1.08, 18.9], [-1.6, 4.06, 20.35], [-3.2, 0.0, 21.3], [-1.6, 1.9, 22.25], [-3.2, 4.87, 23.7], [-1.6, 2.98, 24.67], [-3.2, 1.08, 25.58], [-1.6, 4.12, 27.04], [-3.2, 5.95, 27.96], [-1.6, 1.83, 28.95], [-4.8, 4.1, 6.9], [-6.4, 5.88, 8.04], [-4.8, 1.88, 8.81], [-0.0, 4.86, 10.34], [-4.8, 2.97, 11.25], [0.0, 1.08, 12.21], [-4.8, 4.06, 13.66], [0.0, 0.0, 14.61], [-4.8, 1.9, 15.55], [0.0, 4.87, 17.01], [-4.8, 2.98, 17.95], [0.0, 1.08, 18.9], [-4.8, 4.06, 20.35], [0.0, 0.0, 21.3], [-4.8, 1.9, 22.25], [0.0, 4.87, 23.7], [-4.8, 2.98, 24.67], [-0.0, 1.08, 25.58], [-4.8, 4.13, 27.04], [-6.4, 5.95, 27.96], [-4.8, 1.81, 28.87], [-1.6, 2.55, 54.54], [-6.27, 5.54, 54.29], [-3.34, 5.54, 54.29], [-4.8, 0.88, 54.17], [-4.81, 4.24, 54.18], [-3.39, 2.56, 54.15], [-6.21, 2.56, 54.15], [-1.6, 5.54, 53.49], [-4.8, 1.2, 52.04], [-4.8, 3.92, 52.04], [-3.23, 2.56, 52.05], [-6.38, 2.56, 52.05], [-1.6, 3.9, 52.13], [-1.6, 1.22, 52.14], [-4.8, 5.54, 50.86], [-3.08, 2.56, 50.03], [-0.12, 2.56, 50.03], [-1.6, 4.05, 49.96], [-1.6, 1.07, 49.96], [-0.12, 5.54, 49.85], [-3.09, 5.54, 49.85], [-4.8, 2.56, 49.04], [-1.6, 4.16, 47.82], [-1.6, 0.96, 47.82], [-0.0, 5.54, 47.82], [-3.2, 5.54, 47.82], [-4.8, 0.96, 47.82], [-4.81, 4.16, 47.83], [-1.6, 2.56, 46.61], [-6.29, 5.54, 45.79], [-3.32, 5.54, 45.79], [-4.8, 1.07, 45.69], [-4.81, 4.05, 45.69], [-3.32, 2.56, 45.58], [-6.29, 2.56, 45.58], [-1.6, 5.54, 44.77], [-4.81, 1.18, 43.55], [-4.8, 3.94, 43.55], [-3.2, 2.56, 43.55], [-0.0, 2.56, 43.55], [-1.6, 3.94, 43.55], [-1.61, 1.18, 43.55], [-4.81, 5.54, 42.34], [-3.09, 2.56, 41.52], [-0.11, 2.56, 41.52], [-1.6, 4.05, 41.41], [-1.6, 1.07, 41.42], [-0.12, 5.54, 41.31], [-3.09, 5.54, 41.31], [-4.8, 2.56, 40.49], [-1.6, 4.16, 39.28], [-1.6, 0.96, 39.28], [-0.0, 5.54, 39.28], [-3.2, 5.54, 39.28], [-4.8, 0.96, 39.28], [-4.81, 4.16, 39.28], [-1.6, 2.56, 38.07], [-6.29, 5.54, 37.25], [-3.32, 5.54, 37.25], [-4.8, 1.07, 37.14], [-4.81, 4.05, 37.15], [-3.32, 2.56, 37.04], [-6.29, 2.56, 37.04], [-1.6, 5.54, 36.22], [-4.8, 1.17, 35.0], [-4.8, 3.95, 34.99], [-3.2, 2.56, 35.02], [-0.01, 2.56, 35.02], [-1.6, 3.95, 35.01], [-1.6, 1.17, 35.0], [-4.8, 5.54, 33.72], [-3.07, 2.56, 33.01], [-0.14, 2.56, 33.01], [-1.61, 4.06, 32.85], [-1.6, 1.05, 32.84], [-0.09, 5.55, 32.65], [-3.12, 5.55, 32.65], [-4.8, 2.58, 32.13], [-1.61, 4.09, 30.79], [-1.6, 1.01, 30.79], [-6.4, 5.37, 30.6], [-3.22, 5.37, 30.6], [-4.8, 1.1, 30.79], [-4.81, 4.06, 30.82]], "relaxed_positions_A": [[-1.6, 4.1, 6.9], [-3.2, 5.88, 8.04], [-1.6, 1.88, 8.81], [-3.2, 4.86, 10.34], [-1.6, 2.97, 11.25], [-3.2, 1.08, 12.21], [-1.6, 4.06, 13.66], [-3.2, 0.0, 14.61], [-1.6, 1.9, 15.55], [-3.2, 4.87, 17.01], [-1.6, 2.98, 17.95], [-3.2, 1.08, 18.9], [-1.6, 4.06, 20.35], [-3.2, 0.0, 21.3], [-1.6, 1.9, 22.25], [-3.2, 4.87, 23.7], [-1.6, 2.98, 24.67], [-3.2, 1.09, 25.58], [-1.6, 4.13, 27.06], [-3.2, 5.96, 27.95], [-1.6, 1.82, 28.94], [-4.8, 4.1, 6.9], [-6.4, 5.88, 8.04], [-4.8, 1.88, 8.81], [-0.0, 4.86, 10.34], [-4.8, 2.97, 11.25], [0.0, 1.08, 12.21], [-4.8, 4.06, 13.66], [0.0, 0.0, 14.61], [-4.8, 1.9, 15.55], [0.0, 4.87, 17.01], [-4.8, 2.98, 17.95], [0.0, 1.08, 18.9], [-4.8, 4.06, 20.35], [0.0, 0.0, 21.3], [-4.8, 1.9, 22.25], [0.0, 4.87, 23.7], [-4.8, 2.98, 24.67], [-0.0, 1.09, 25.58], [-4.8, 4.13, 27.05], [-6.4, 5.96, 27.95], [-4.8, 1.81, 28.87], [-1.6, 2.52, 54.53], [-6.27, 5.51, 54.27], [-3.34, 5.51, 54.27], [-4.8, 0.85, 54.15], [-4.8, 4.2, 54.16], [-3.39, 2.53, 54.13], [-6.21, 2.53, 54.13], [-1.6, 5.51, 53.47], [-4.8, 1.17, 52.02], [-4.8, 3.89, 52.02], [-3.22, 2.53, 52.04], [-6.38, 2.53, 52.04], [-1.6, 3.87, 52.12], [-1.6, 1.19, 52.12], [-4.8, 5.51, 50.84], [-3.08, 2.53, 50.01], [-0.12, 2.53, 50.01], [-1.6, 4.02, 49.94], [-1.6, 1.04, 49.94], [-0.11, 5.51, 49.84], [-3.09, 5.51, 49.84], [-4.8, 2.53, 49.02], [-1.6, 4.13, 47.81], [-1.6, 0.93, 47.81], [-0.0, 5.51, 47.81], [-3.2, 5.51, 47.81], [-4.8, 0.93, 47.81], [-4.81, 4.13, 47.81], [-1.6, 2.53, 46.59], [-6.29, 5.51, 45.78], [-3.32, 5.51, 45.78], [-4.8, 1.04, 45.67], [-4.8, 4.02, 45.67], [-3.32, 2.53, 45.56], [-6.29, 2.53, 45.56], [-1.6, 5.51, 44.75], [-4.8, 1.15, 43.53], [-4.8, 3.91, 43.53], [-3.2, 2.53, 43.53], [-0.0, 2.53, 43.53], [-1.6, 3.91, 43.53], [-1.6, 1.15, 43.54], [-4.8, 5.51, 42.32], [-3.09, 2.53, 41.5], [-0.11, 2.53, 41.5], [-1.6, 4.02, 41.4], [-1.6, 1.04, 41.4], [-0.11, 5.51, 41.29], [-3.09, 5.51, 41.29], [-4.8, 2.53, 40.48], [-1.6, 4.13, 39.26], [-1.6, 0.93, 39.26], [-0.0, 5.51, 39.26], [-3.2, 5.51, 39.26], [-4.8, 0.93, 39.26], [-4.81, 4.13, 39.26], [-1.6, 2.53, 38.05], [-6.29, 5.51, 37.23], [-3.32, 5.51, 37.23], [-4.8, 1.04, 37.12], [-4.8, 4.02, 37.13], [-3.32, 2.53, 37.02], [-6.29, 2.53, 37.02], [-1.6, 5.51, 36.2], [-4.8, 1.14, 34.97], [-4.8, 3.92, 34.97], [-3.2, 2.53, 35.0], [-0.01, 2.53, 35.0], [-1.6, 3.92, 34.99], [-1.6, 1.14, 34.99], [-4.8, 5.51, 33.7], [-3.06, 2.53, 33.01], [-0.14, 2.53, 33.01], [-1.6, 4.04, 32.84], [-1.6, 1.02, 32.81], [-0.08, 5.52, 32.6], [-3.12, 5.52, 32.6], [-4.8, 2.55, 32.15], [-1.6, 4.01, 30.78], [-1.6, 1.02, 30.77], [-6.4, 5.3, 30.55], [-3.21, 5.3, 30.55], [-4.8, 1.13, 30.76], [-4.8, 3.98, 30.79]], "largest_force_eV_per_A": 0.023}, "run_times": ["structure search with the learned potential PET-MAD and D3 (126 atoms): 291 s on 16 vCPUs (AMD EPYC).", "r²SCAN+rVV10 potentials and edges of a bulk crystal in our DFT code, 2 runs (6 to 14 atoms): 5 to 10 s each on 16 vCPUs (AMD EPYC).", "HSE06 band edges of a bulk crystal in our DFT code, 2 runs (6 to 14 atoms): 15 to 38 s each on 16 vCPUs (AMD EPYC, Intel Xeon).", "r²SCAN+rVV10 relaxation of a slab in our DFT code, 5 runs (42 to 126 atoms): 93 to 834 s each on 16 vCPUs (Intel Xeon).", "r²SCAN+rVV10 single point of a slab in our DFT code, 5 runs (42 to 126 atoms): 51 to 260 s each on 16 vCPUs (Intel Xeon)."]}